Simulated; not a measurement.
{"series": "Wet etching by OH⁻, with 6 further water molecules: Si(SiH₃)–SiH₃, with H or OH on the centre", "what_changes": "the number of OH groups on the centre", "about": "These values are gathered from the members' own records, and the series may have further members that aren't given here. A pair of members is compared in the methods that have both. The methods disagree on it if two put it in opposite orders, each by more than any stated margin, and it's otherwise too close to tell if one is within that margin. Signs are counted likewise. A percentage is null where the mean size is within the margin. Agreement between methods doesn't show that they're right.", "quantities": [{"quantity": "the free-energy barrier at 25 °C, in kJ/mol, as the largest rise from the separate reactants, their complex or an intermediate", "methods_and_checks": ["Each cluster is a free molecule, whose name gives the bond that breaks after a dash, or as atoms 1 and 2 of its SMILES, and one step's rate isn't a film's etch rate. The functionals' values are def2-TZVPD single points by PySCF 2.15.1, in SMD water unless another continuum is named, on B3LYP-D4's structures, which a learned potential proposed, and with B3LYP-D4's vibrations. Any CCSD(T) is Psi4 1.11's DLPNO, with MP2's correction to the basis limit and ωB97M-V's solvation. The separate reactants are the cluster alone, and the etchant with its waters, each at 1 mol/L but for water, which is pure. Every method's barrier is along the path whose top is the lowest found by ωB97M-V, though it may start from a minimum beside that path, and every method's highest free energy is on that same path, which needn't be the lowest by the other methods. These calculations missed their check against measurements. ωB97M-V's barriers are 13 kJ/mol (17%) off on average for molecules in water, and order 49 of 53 clearly different pairs rightly, but its differences are about as far off as the measured ones are large. Against films' etch rates it's 27 kJ/mol (30%) off for Si, Ge and their compounds, and 44 (54%) too low for metals' oxides. It orders only 24 of 35 clear pairs of films rightly, and wrongly makes nitride faster than silica in dilute HF, and Ge slower than Si in H₂O₂.", "Water's own path also runs in such a bath, so a barrier above water's doesn't mean that this etchant slows the step."], "members": [{"member": "SiH₂(SiH₃)–SiH₃", "note": "Associative.", "ωB97M-V": 62.3, "PBE0-D3(BJ)": 64.5, "r²SCAN-D4": 65.9, "LC-ωPBE-D3(BJ)": 82.9, "ωB97M-V in C-PCM": 58.6}, {"member": "Si(SiH₃)(OH)₂–SiH₃", "note": "Associative.", "ωB97M-V": 53.3, "PBE0-D3(BJ)": 59.7, "r²SCAN-D4": 56.7, "LC-ωPBE-D3(BJ)": 52.5, "ωB97M-V in C-PCM": 52.9}], "agreement": {"margin": 4.0, "all methods": {"on_each_member's_sign": {"agree": 2, "disagree": 0}, "on_each_pair's_order": {"agree": 1, "disagree": 0}}, "PBE0-D3(BJ) against ωB97M-V": {"on_each_member's_sign": {"agree": 2, "disagree": 0}, "on_each_pair's_order": {"agree": 1, "disagree": 0}, "mean_difference": 4.3, "mean_absolute_difference_as_percent_of_the_mean_size": 7.4, "mean_absolute_difference_in_changes_between_members_as_percent_of_their_mean_size": 46.7}, "r²SCAN-D4 against ωB97M-V": {"on_each_member's_sign": {"agree": 2, "disagree": 0}, "on_each_pair's_order": {"agree": 1, "disagree": 0}, "mean_difference": 3.5, "mean_absolute_difference_as_percent_of_the_mean_size": 6.1, "mean_absolute_difference_in_changes_between_members_as_percent_of_their_mean_size": 2.2}, "LC-ωPBE-D3(BJ) against ωB97M-V": {"on_each_member's_sign": {"agree": 2, "disagree": 0}, "on_each_pair's_order": {"agree": 1, "disagree": 0}, "mean_difference": 9.9, "mean_absolute_difference_as_percent_of_the_mean_size": 18.5, "mean_absolute_difference_in_changes_between_members_as_percent_of_their_mean_size": 237.8}, "ωB97M-V in C-PCM against ωB97M-V": {"on_each_member's_sign": {"agree": 2, "disagree": 0}, "on_each_pair's_order": {"agree": 1, "disagree": 0}, "mean_difference": -2.05, "mean_absolute_difference_as_percent_of_the_mean_size": 3.5, "mean_absolute_difference_in_changes_between_members_as_percent_of_their_mean_size": 36.7}}}, {"quantity": "the path's highest free energy above the separate reactants at 25 °C, in kJ/mol", "methods_and_checks": ["Each cluster is a free molecule, whose name gives the bond that breaks after a dash, or as atoms 1 and 2 of its SMILES, and one step's rate isn't a film's etch rate. The functionals' values are def2-TZVPD single points by PySCF 2.15.1, in SMD water unless another continuum is named, on B3LYP-D4's structures, which a learned potential proposed, and with B3LYP-D4's vibrations. Any CCSD(T) is Psi4 1.11's DLPNO, with MP2's correction to the basis limit and ωB97M-V's solvation. The separate reactants are the cluster alone, and the etchant with its waters, each at 1 mol/L but for water, which is pure. Every method's barrier is along the path whose top is the lowest found by ωB97M-V, though it may start from a minimum beside that path, and every method's highest free energy is on that same path, which needn't be the lowest by the other methods. These calculations missed their check against measurements. ωB97M-V's barriers are 13 kJ/mol (17%) off on average for molecules in water, and order 49 of 53 clearly different pairs rightly, but its differences are about as far off as the measured ones are large. Against films' etch rates it's 27 kJ/mol (30%) off for Si, Ge and their compounds, and 44 (54%) too low for metals' oxides. It orders only 24 of 35 clear pairs of films rightly, and wrongly makes nitride faster than silica in dilute HF, and Ge slower than Si in H₂O₂.", "Water's own path also runs in such a bath, so a barrier above water's doesn't mean that this etchant slows the step."], "members": [{"member": "SiH₂(SiH₃)–SiH₃", "ωB97M-V": 62.3, "PBE0-D3(BJ)": 64.5, "r²SCAN-D4": 65.9, "LC-ωPBE-D3(BJ)": 82.9, "ωB97M-V in C-PCM": 58.6}, {"member": "Si(SiH₃)(OH)₂–SiH₃", "ωB97M-V": 35.6, "PBE0-D3(BJ)": 36.0, "r²SCAN-D4": 30.2, "LC-ωPBE-D3(BJ)": 40.5, "ωB97M-V in C-PCM": 28.1}], "agreement": {"margin": 4.0, "all methods": {"on_each_member's_sign": {"agree": 2, "disagree": 0}, "on_each_pair's_order": {"agree": 1, "disagree": 0}}, "PBE0-D3(BJ) against ωB97M-V": {"on_each_member's_sign": {"agree": 2, "disagree": 0}, "on_each_pair's_order": {"agree": 1, "disagree": 0}, "mean_difference": 1.3, "mean_absolute_difference_as_percent_of_the_mean_size": 2.7, "mean_absolute_difference_in_changes_between_members_as_percent_of_their_mean_size": 6.7}, "r²SCAN-D4 against ωB97M-V": {"on_each_member's_sign": {"agree": 2, "disagree": 0}, "on_each_pair's_order": {"agree": 1, "disagree": 0}, "mean_difference": -0.9, "mean_absolute_difference_as_percent_of_the_mean_size": 9.2, "mean_absolute_difference_in_changes_between_members_as_percent_of_their_mean_size": 33.7}, "LC-ωPBE-D3(BJ) against ωB97M-V": {"on_each_member's_sign": {"agree": 2, "disagree": 0}, "on_each_pair's_order": {"agree": 1, "disagree": 0}, "mean_difference": 12.8, "mean_absolute_difference_as_percent_of_the_mean_size": 26.0, "mean_absolute_difference_in_changes_between_members_as_percent_of_their_mean_size": 58.8}, "ωB97M-V in C-PCM against ωB97M-V": {"on_each_member's_sign": {"agree": 2, "disagree": 0}, "on_each_pair's_order": {"agree": 1, "disagree": 0}, "mean_difference": -5.6, "mean_absolute_difference_as_percent_of_the_mean_size": 11.4, "mean_absolute_difference_in_changes_between_members_as_percent_of_their_mean_size": 14.2}}}]}